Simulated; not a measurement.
{"formula": "La2Ni7P4", "space_group": "Pmn2_1", "property": "Bader charges", "method": {"name": "r²SCAN, with Bader's analysis of the density", "program": "our DFT code", "known_error": "In our tests on over 100 crystals, our DFT code's and VASP's mean charges of an element differed by 0.01 e in the median, and by about 0.3 e at most, in perchlorates, where our DFT code's match a calculation with all the electrons."}, "notes": ["Sites are numbered by element in the order of the structure's list, and are given only where an element's atoms differ by 0.05 e or more.", "A Bader charge is not an oxidation state: in a salt it's usually smaller, and in an alloy it also counts how the atoms share the space.", "Our own script averages the atoms' charges, and gives any maximum of the density on a bond between two like atoms of a non-metal or metalloid to those atoms.", "Electrons between the atoms, as in an electride, count as an atom's unless the density has a maximum there."], "values": {"mean_charges_e": {"La": 1.54, "Ni": -0.01, "P": -0.76}, "charges_of_unlike_sites_e": {"Ni1": 0.05, "Ni2": 0.06, "Ni3": -0.03, "Ni4": -0.09, "Ni5": -0.1, "Ni6": 0.05, "Ni7": 0.0, "P1": -0.63, "P2": -0.73, "P3": -0.99, "P4": -0.67}, "mean_basin_volumes_Å3": {"La": 20.2, "Ni": 11.8, "P": 16.1}}, "structure": {"cell": {"a": 3.73, "b": 9.28, "c": 10.845}, "sites": [["La", "2a", 0, 0.0794, 0], ["La", "2a", 0, 0.4246, 0.1973], ["Ni", "2a", 0, 0.0721, 0.6927], ["Ni", "2a", 0, 0.0839, 0.3109], ["Ni", "2a", 0, 0.3183, 0.77], ["Ni", "2a", 0, 0.4103, 0.5102], ["Ni", "2a", 0, 0.6502, 0.4221], ["Ni", "2a", 0, 0.7318, 0.8916], ["Ni", "2a", 0, 0.7488, 0.1125], ["P", "2a", 0, 0.1773, 0.5042], ["P", "2a", 0, 0.4869, 0.9161], ["P", "2a", 0, 0.8352, 0.7101], ["P", "2a", 0, 0.8363, 0.2952]], "relaxed_in": "r²SCAN", "starting_structure": "a guess, made by putting other elements into another crystal's structure, and relaxing or resizing it with learned potentials"}, "ground_state": {"method": "r²SCAN", "program": "our DFT code", "energy_above_hull_meV_per_atom": 8, "magnetic_order": "none"}, "run_times": {"this_property": ["Our DFT code, r²SCAN single point with Bader charges (26 atoms, 240 k-points): 1.9 min on 16 vCPUs (Intel Xeon)."]}}